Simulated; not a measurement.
{"material": "P-31m CaSb₂O₆(11-20) on P4₂/mnm SnO₂(100)", "family": "junctions of semiconductors and insulators", "design": {"substrate": "SnO2", "film": "CaSb2O6", "fit": 1}, "method": "One abrupt interface between two stoichiometric slabs in vacuum, at 0 K, with the film strained to the substrate. Indices are on the axes of each space group's standard setting. Each crystal was relaxed beforehand in r²SCAN+rVV10 in VASP. The learned potential PET-MAD ranked its faces and endings, and with D3 chose the arrangement, and but for magnetic metals and some other magnets set the film's thinning and inner displacements and each slab's far face, which DFT holds as they are. r²SCAN+rVV10 in our DFT code (PAW, 480 eV, dipole correction) relaxed up to 6 Å on each side of the interface, and the same atoms of each slab alone, for up to three pairs of endings. The values are those of the pair with the highest work of separation less the cost of its two cuts, which is the potential's less what the bare slabs gain in DFT. Band edges are those of the unstrained bulk crystals in HSE06, plus any spin–orbit shift from r²SCAN in VASP, lined up by the atoms' potentials in each slab's middle, and followed to the interface along any field there.", "check_against_measurements": {"summary": "The valence offsets were compared with published measurements on 103 pairs, whatever face was measured, and the conduction offsets on 40, many of them derived from measured gaps. They were 0.91 and 0.93 eV off (root mean square). Half of the valence offsets were within 0.38 eV, but 19 missed by over 1 eV, and the worst by 3.9 eV. Sorted afterwards, those with a face that is said to be made neutral by a partly filled plane, or with a warning of a field, did no better than predicting no change, and those with a gap of over 6 eV were about 1.2 eV off. The work and the dipole are unchecked. About a fifth of the library was added after this comparison: most of its magnets, ordered alloys and semimetals, every crystal of over 24 atoms, and those with Pr, Nd or a noble gas.", "properties": {"valence offset": {"bar": "missed, with a mean error in a change of 0.92 eV, against a bar of 0.35 and 1.76 for predicting no change", "least_change_taken_as_resolved": "0.95 eV"}, "conduction offset": {"bar": "missed, with a mean error in a change of 0.70 eV, against a bar of 0.35 and 1.42 for predicting no change", "least_change_taken_as_resolved": "0.95 eV"}}}, "warnings": ["Nothing tests how far the two crystals would react in time, or whether this interface could be grown. Other faces, endings or oxygen contents can give very different values."], "caution": "Some of these results are doubtful; see the notes after them.", "substrate": {"formula": "SnO2", "space_group": "P4_2/mnm", "lattice_lengths_A": [4.752, 4.752, 3.205], "face": "(100)", "cells_in_the_ending": 1, "outer_planes_before_relaxing": "O, Sn at 0.9 Å, O at 1.8 Å, O at 2.4 Å", "on_the_relaxed_bare_face": "each element's outermost atom lies at a depth of 0.0 Å for O and 1.0 Å for Sn", "hse06_gap_eV": 2.85, "r2scan_rvv10_gap_without_spin_orbit_coupling_eV": 1.75, "spin_orbit_coupling_included": true, "bare_ionisation_energy_eV": 9.29, "bare_electron_affinity_eV": 6.44}, "film": {"formula": "CaSb2O6", "space_group": "P-31m", "lattice_lengths_A": [5.253, 5.253, 4.989], "face": "(11-20)", "cells_in_the_ending": 1, "outer_planes_before_relaxing": "O₃, CaSb₂ at 1.0 Å, O₃ at 1.8 Å, O₃ at 2.7 Å", "on_the_relaxed_bare_face": "each element's outermost atom lies at a depth of 0.0 Å for O, 0.9 Å for Ca and 1.0 Å for Sb", "note": "The lattice lengths are the unstrained crystal's, and the bare levels the strained film's.", "hse06_gap_eV": 4.8, "r2scan_rvv10_gap_without_spin_orbit_coupling_eV": 3.64, "spin_orbit_coupling_included": true, "bare_ionisation_energy_eV": 9.07, "bare_electron_affinity_eV": 4.27}, "fit": "2 cells of CaSb₂O₆(11-20) on 6 of SnO₂(100), with [1-100] along [010], in 91.4 Å² and 270 atoms; the film is strained by +4.5% and −3.6% in the plane and −1.1% along its normal", "values": {"valence_offset_eV": 0.01, "conduction_offset_eV": 1.96, "work_of_separation_J_per_m2": 1.56, "shortest_distance_across_A": 1.95, "interface_dipole_eV": -0.21, "alignment": "between types I and II, as the two valence edges are nearly level"}, "standard_errors": {}, "definitions": {"valence_offset_eV": "The film's valence edge less the substrate's.", "conduction_offset_eV": "The film's conduction edge less the substrate's.", "work_of_separation_J_per_m2": "The energy to part the interface into two relaxed slabs, with the film still strained.", "shortest_distance_across_A": "The shortest distance between an atom of the substrate and one of the film.", "interface_dipole_eV": "How far joining raises the film's levels against the substrate's, from where a common vacuum level puts them."}, "search": ["the learned potential PET-MAD, with D3's dispersion, relaxed 32 placings, and has a work of separation of 1.49 J/m² for this one", "SnO₂ ends, before relaxing and in one cell of its face, in O, Sn at 0.9 Å, O at 1.8 Å, O at 2.4 Å", "CaSb₂O₆ ends, before relaxing and in one cell of its face, in O₃, CaSb₂ at 1.0 Å, O₃ at 1.8 Å, O₃ at 2.7 Å"], "other_endings": [], "bonding": "shortest distance across 1.95 Å (O–Sn, the film's atom first); contacts within 1.17 times their covalent radii and 0.7 Å of both atoms' shortest: O–Sn 4.4 per nm² at 1.95–2.15 Å, Sb–O 3.3 per nm² at 2.00–2.10 Å, Ca–O 3.3 per nm² at 2.34–2.48 Å", "structure": {"cell_A": [[0.0, 9.504, 0.0], [-9.614, 0.0, 0.0], [0.0, 0.0, 50.4]], "symbols": "O Sn O O Sn O O Sn O O Sn O O Sn O O Sn O O Sn O O Sn O O Sn O O Sn O O Sn O O Sn O O Sn O O Sn O O Sn O O Sn O O Sn O O Sn O O Sn O O Sn O O Sn O O Sn O O Sn O O Sn O O Sn O O Sn O O Sn O O Sn O O Sn O O Sn O O Sn O O Sn O O Sn O O Sn O O Sn O O Sn O O Sn O O Sn O O Sn O O Sn O O Sn O O Sn O O Sn O O Sn O O Sn O O Sn O O Sn O O Sn O O O O Ca Sb Sb O O O O O O Ca Sb Sb O O O O O O Ca Sb Sb O O O O O O Ca Sb Sb O O O O O O Ca Sb Sb O O O O O O Ca Sb Sb O O O O O O Ca Sb Sb O O O O O O Ca Sb Sb O O O O O O Ca Sb Sb O O O O O O Ca Sb Sb O O O O O O Ca Sb Sb O O O O O O Ca Sb Sb O O O O O O Ca Sb Sb O O O O O O Ca Sb Sb O O O", "substrate_atoms": 144, "positions_from_the_learned_potential_A": [[-6.41, 1.73, 6.62], [-4.81, 2.32, 7.65], [-6.41, 3.43, 8.51], [-4.81, 0.97, 9.17], [-6.41, 0.01, 10.06], [-4.81, 3.82, 10.96], [-6.41, 1.45, 11.51], [-4.81, 2.38, 12.43], [-6.41, 3.3, 13.35], [-4.81, 0.92, 13.88], [-6.41, 0.0, 14.8], [-4.81, 3.83, 15.73], [-6.41, 1.45, 16.26], [-4.81, 2.38, 17.18], [-6.41, 3.3, 18.1], [-4.81, 0.92, 18.63], [-6.41, 0.0, 19.56], [-4.81, 3.84, 20.48], [-6.41, 1.45, 21.03], [-4.81, 2.39, 21.93], [-6.38, 3.27, 22.87], [-4.83, 0.99, 23.46], [-6.45, 0.02, 24.49], [-5.48, 4.54, 26.02], [-6.41, 6.48, 6.62], [-4.81, 7.07, 7.65], [-6.41, 8.18, 8.51], [-4.81, 5.72, 9.17], [-6.41, 4.76, 10.06], [-4.81, 8.57, 10.96], [-6.41, 6.2, 11.51], [-4.81, 7.13, 12.43], [-6.41, 8.05, 13.35], [-4.81, 5.68, 13.88], [-6.41, 4.75, 14.8], [-4.81, 8.58, 15.73], [-6.41, 6.2, 16.26], [-4.81, 7.13, 17.18], [-6.41, 8.05, 18.1], [-4.81, 5.68, 18.63], [-6.41, 4.75, 19.56], [-4.82, 8.58, 20.49], [-6.44, 6.22, 21.03], [-4.84, 7.08, 21.92], [-6.41, 8.03, 23.02], [-4.85, 5.61, 23.44], [-6.5, 4.73, 24.28], [-4.56, 8.72, 25.26], [-3.21, 1.73, 6.62], [-1.6, 2.32, 7.65], [-3.2, 3.43, 8.51], [-1.6, 0.97, 9.17], [-3.21, 0.01, 10.06], [-1.6, 3.82, 10.96], [-3.2, 1.45, 11.51], [-1.6, 2.38, 12.43], [-3.2, 3.3, 13.35], [-1.6, 0.92, 13.88], [-3.2, 0.0, 14.8], [-1.6, 3.83, 15.73], [-3.2, 1.45, 16.26], [-1.6, 2.38, 17.18], [-3.2, 3.3, 18.1], [-1.6, 0.92, 18.63], [-3.2, 0.0, 19.56], [-1.6, 3.85, 20.46], [-3.21, 1.46, 21.03], [-1.61, 2.45, 21.9], [-3.24, 3.36, 22.89], [-1.64, 1.13, 23.39], [-3.17, 9.45, 24.05], [-1.65, 3.82, 25.29], [-3.21, 6.48, 6.62], [-1.6, 7.07, 7.65], [-3.2, 8.18, 8.51], [-1.6, 5.72, 9.17], [-3.21, 4.76, 10.06], [-1.6, 8.57, 10.96], [-3.2, 6.2, 11.51], [-1.6, 7.13, 12.43], [-3.2, 8.05, 13.35], [-1.6, 5.68, 13.88], [-3.2, 4.75, 14.8], [-1.6, 8.58, 15.73], [-3.2, 6.2, 16.26], [-1.6, 7.13, 17.18], [-3.2, 8.05, 18.1], [-1.6, 5.68, 18.63], [-3.2, 4.75, 19.56], [-1.61, 8.58, 20.47], [-3.21, 6.15, 21.04], [-1.56, 7.11, 21.9], [-3.24, 7.99, 22.71], [-1.47, 5.66, 23.34], [-3.07, 4.89, 24.27], [-1.69, 8.56, 24.91], [-0.0, 1.73, 6.62], [-8.01, 2.32, 7.65], [-9.61, 3.43, 8.51], [-8.01, 0.97, 9.17], [-0.0, 0.01, 10.06], [-8.01, 3.82, 10.96], [-9.61, 1.45, 11.51], [-8.01, 2.38, 12.43], [0.0, 3.3, 13.35], [-8.01, 0.92, 13.88], [0.0, 0.0, 14.8], [-8.01, 3.83, 15.73], [0.0, 1.45, 16.26], [-8.01, 2.38, 17.18], [0.0, 3.3, 18.1], [-8.01, 0.92, 18.63], [0.0, 0.0, 19.56], [-8.0, 3.82, 20.48], [-0.0, 1.45, 21.02], [-8.0, 2.35, 21.94], [-9.6, 3.3, 22.81], [-8.01, 0.96, 23.49], [-0.11, 0.08, 24.29], [-7.96, 3.66, 25.18], [-0.0, 6.48, 6.62], [-8.01, 7.07, 7.65], [-9.61, 8.18, 8.51], [-8.01, 5.72, 9.17], [-0.0, 4.76, 10.06], [-8.01, 8.57, 10.96], [-9.61, 6.2, 11.51], [-8.01, 7.13, 12.43], [0.0, 8.05, 13.35], [-8.01, 5.68, 13.88], [0.0, 4.75, 14.8], [-8.01, 8.58, 15.73], [0.0, 6.2, 16.26], [-8.01, 7.13, 17.18], [0.0, 8.05, 18.1], [-8.01, 5.68, 18.63], [0.0, 4.75, 19.56], [-7.99, 8.6, 20.5], [-9.58, 6.23, 20.98], [-8.02, 7.16, 21.97], [-9.6, 8.14, 22.79], [-8.02, 5.65, 23.36], [-9.59, 4.58, 24.39], [-8.25, 8.84, 25.53], [-3.28, 4.7, 43.78], [-3.29, 1.06, 43.78], [-3.12, 7.63, 43.54], [-2.14, 2.88, 42.89], [-4.07, 9.2, 42.77], [-4.07, 6.06, 42.77], [-5.28, 7.63, 42.24], [-5.38, 1.04, 41.9], [-5.38, 4.72, 41.9], [-3.21, 9.38, 41.02], [-3.21, 5.89, 41.02], [-3.3, 2.88, 40.89], [-1.87, 7.63, 40.19], [-4.38, 4.45, 40.2], [-4.38, 1.31, 40.2], [-5.45, 2.88, 39.53], [-5.45, 5.86, 39.25], [-5.46, 9.41, 39.25], [-3.3, 4.65, 38.54], [-3.3, 1.11, 38.54], [-3.31, 7.63, 38.27], [-1.98, 2.88, 37.59], [-4.38, 9.2, 37.59], [-4.38, 6.07, 37.59], [-5.45, 7.63, 36.91], [-5.46, 1.11, 36.65], [-5.46, 4.65, 36.65], [-3.3, 9.4, 35.94], [-3.3, 5.86, 35.94], [-3.31, 2.88, 35.68], [-1.98, 7.63, 35.0], [-4.38, 4.44, 34.99], [-4.38, 1.32, 34.99], [-5.45, 2.88, 34.31], [-5.46, 5.86, 34.05], [-5.46, 9.4, 34.05], [-3.3, 4.65, 33.34], [-3.3, 1.11, 33.34], [-3.31, 7.63, 33.08], [-1.98, 2.88, 32.4], [-4.38, 9.2, 32.4], [-4.38, 6.07, 32.4], [-5.45, 7.63, 31.72], [-5.46, 1.12, 31.49], [-5.45, 4.61, 31.48], [-3.37, 9.4, 30.68], [-3.35, 5.86, 30.7], [-3.33, 2.8, 30.38], [-2.06, 7.75, 29.6], [-4.41, 4.39, 29.78], [-4.5, 1.27, 29.74], [-5.55, 2.84, 29.13], [-5.6, 5.66, 28.84], [-5.71, 9.4, 28.98], [-3.44, 4.53, 28.04], [-3.67, 1.01, 27.9], [-3.72, 7.64, 27.98], [-2.0, 2.65, 27.28], [-4.93, 9.04, 27.21], [-4.56, 5.99, 27.14], [-5.96, 7.36, 26.8], [-6.11, 0.9, 26.3], [-3.26, 6.15, 25.74], [-8.09, 4.7, 43.78], [-8.09, 1.06, 43.78], [-7.93, 7.63, 43.54], [-6.95, 2.88, 42.89], [-8.87, 9.2, 42.77], [-8.87, 6.06, 42.77], [-0.47, 7.63, 42.24], [-0.57, 1.04, 41.9], [-0.57, 4.72, 41.9], [-8.02, 9.38, 41.02], [-8.02, 5.89, 41.02], [-8.11, 2.88, 40.89], [-6.68, 7.63, 40.19], [-9.18, 4.45, 40.2], [-9.18, 1.31, 40.2], [-0.64, 2.88, 39.53], [-0.65, 5.86, 39.25], [-0.65, 9.41, 39.25], [-8.11, 4.65, 38.54], [-8.11, 1.11, 38.54], [-8.12, 7.63, 38.27], [-6.79, 2.88, 37.59], [-9.19, 9.2, 37.59], [-9.19, 6.07, 37.59], [-0.65, 7.63, 36.91], [-0.65, 1.11, 36.65], [-0.65, 4.65, 36.65], [-8.11, 9.4, 35.94], [-8.11, 5.86, 35.94], [-8.12, 2.88, 35.68], [-6.79, 7.63, 35.0], [-9.19, 4.44, 34.99], [-9.19, 1.32, 34.99], [-0.65, 2.88, 34.31], [-0.65, 5.86, 34.05], [-0.65, 9.4, 34.05], [-8.11, 4.65, 33.34], [-8.11, 1.11, 33.34], [-8.12, 7.63, 33.08], [-6.79, 2.88, 32.4], [-9.19, 9.2, 32.4], [-9.19, 6.07, 32.4], [-0.65, 7.63, 31.72], [-0.64, 1.17, 31.53], [-0.66, 4.63, 31.51], [-8.14, 9.42, 30.74], [-8.15, 5.86, 30.72], [-8.13, 2.94, 30.5], [-6.76, 7.52, 29.84], [-9.26, 4.45, 29.83], [-9.2, 1.38, 29.87], [-0.68, 2.92, 29.14], [-0.86, 5.79, 28.96], [-0.8, 0.21, 28.91], [-8.31, 4.75, 28.09], [-8.15, 1.2, 28.19], [-8.24, 7.79, 28.14], [-6.95, 2.95, 27.19], [-9.27, 9.33, 27.28], [-9.36, 6.35, 27.46], [-0.97, 7.84, 27.25], [-0.45, 1.17, 26.13], [-9.23, 6.09, 25.63]], "relaxed_positions_A": [[-6.41, 1.73, 6.62], [-4.81, 2.32, 7.65], [-6.41, 3.43, 8.51], [-4.81, 0.97, 9.17], [-6.41, 0.01, 10.06], [-4.81, 3.82, 10.96], [-6.41, 1.45, 11.51], [-4.81, 2.38, 12.43], [-6.41, 3.3, 13.35], [-4.81, 0.92, 13.88], [-6.41, 0.0, 14.8], [-4.81, 3.83, 15.73], [-6.41, 1.45, 16.26], [-4.81, 2.38, 17.18], [-6.41, 3.3, 18.1], [-4.81, 0.92, 18.63], [-6.41, 0.0, 19.56], [-4.81, 3.83, 20.47], [-6.4, 1.44, 21.02], [-4.81, 2.38, 21.93], [-6.38, 3.28, 22.87], [-4.82, 1.0, 23.46], [-6.44, 0.0, 24.48], [-5.48, 4.53, 26.0], [-6.41, 6.48, 6.62], [-4.81, 7.07, 7.65], [-6.41, 8.18, 8.51], [-4.81, 5.72, 9.17], [-6.41, 4.76, 10.06], [-4.81, 8.57, 10.96], [-6.41, 6.2, 11.51], [-4.81, 7.13, 12.43], [-6.41, 8.05, 13.35], [-4.81, 5.68, 13.88], [-6.41, 4.75, 14.8], [-4.81, 8.58, 15.73], [-6.41, 6.2, 16.26], [-4.81, 7.13, 17.18], [-6.41, 8.05, 18.1], [-4.81, 5.68, 18.63], [-6.41, 4.75, 19.56], [-4.82, 8.57, 20.48], [-6.43, 6.22, 21.01], [-4.84, 7.08, 21.91], [-6.4, 8.04, 23.01], [-4.85, 5.62, 23.42], [-6.51, 4.73, 24.27], [-4.55, 8.72, 25.26], [-3.21, 1.73, 6.62], [-1.6, 2.32, 7.65], [-3.2, 3.43, 8.51], [-1.6, 0.97, 9.17], [-3.21, 0.01, 10.06], [-1.6, 3.82, 10.96], [-3.2, 1.45, 11.51], [-1.6, 2.38, 12.43], [-3.2, 3.3, 13.35], [-1.6, 0.92, 13.88], [-3.2, 0.0, 14.8], [-1.6, 3.83, 15.73], [-3.2, 1.45, 16.26], [-1.6, 2.38, 17.18], [-3.2, 3.3, 18.1], [-1.6, 0.92, 18.63], [-3.2, 0.0, 19.56], [-1.6, 3.84, 20.45], [-3.21, 1.46, 21.03], [-1.61, 2.45, 21.9], [-3.25, 3.37, 22.88], [-1.64, 1.14, 23.39], [-3.16, 9.44, 24.05], [-1.66, 3.8, 25.27], [-3.21, 6.48, 6.62], [-1.6, 7.07, 7.65], [-3.2, 8.18, 8.51], [-1.6, 5.72, 9.17], [-3.21, 4.76, 10.06], [-1.6, 8.57, 10.96], [-3.2, 6.2, 11.51], [-1.6, 7.13, 12.43], [-3.2, 8.05, 13.35], [-1.6, 5.68, 13.88], [-3.2, 4.75, 14.8], [-1.6, 8.58, 15.73], [-3.2, 6.2, 16.26], [-1.6, 7.13, 17.18], [-3.2, 8.05, 18.1], [-1.6, 5.68, 18.63], [-3.2, 4.75, 19.56], [-1.61, 8.57, 20.46], [-3.2, 6.15, 21.03], [-1.56, 7.11, 21.91], [-3.25, 8.02, 22.68], [-1.49, 5.66, 23.33], [-3.08, 4.89, 24.27], [-1.67, 8.51, 24.86], [-0.0, 1.73, 6.62], [-8.01, 2.32, 7.65], [-9.61, 3.43, 8.51], [-8.01, 0.97, 9.17], [-0.0, 0.01, 10.06], [-8.01, 3.82, 10.96], [-9.61, 1.45, 11.51], [-8.01, 2.38, 12.43], [0.0, 3.3, 13.35], [-8.01, 0.92, 13.88], [0.0, 0.0, 14.8], [-8.01, 3.83, 15.73], [0.0, 1.45, 16.26], [-8.01, 2.38, 17.18], [0.0, 3.3, 18.1], [-8.01, 0.92, 18.63], [0.0, 0.0, 19.56], [-8.0, 3.82, 20.48], [-0.0, 1.44, 21.01], [-8.0, 2.35, 21.94], [-9.6, 3.31, 22.8], [-8.0, 0.96, 23.48], [-0.1, 0.07, 24.28], [-7.96, 3.64, 25.16], [-0.0, 6.48, 6.62], [-8.01, 7.07, 7.65], [-9.61, 8.18, 8.51], [-8.01, 5.72, 9.17], [-0.0, 4.76, 10.06], [-8.01, 8.57, 10.96], [-9.61, 6.2, 11.51], [-8.01, 7.13, 12.43], [0.0, 8.05, 13.35], [-8.01, 5.68, 13.88], [0.0, 4.75, 14.8], [-8.01, 8.58, 15.73], [0.0, 6.2, 16.26], [-8.01, 7.13, 17.18], [0.0, 8.05, 18.1], [-8.01, 5.68, 18.63], [0.0, 4.75, 19.56], [-7.99, 8.59, 20.48], [-9.59, 6.22, 20.98], [-8.01, 7.16, 21.97], [-9.59, 8.15, 22.76], [-8.02, 5.66, 23.35], [-9.59, 4.57, 24.38], [-8.24, 8.83, 25.52], [-3.3, 4.69, 43.75], [-3.3, 1.05, 43.76], [-3.14, 7.62, 43.52], [-2.16, 2.87, 42.87], [-4.08, 9.19, 42.75], [-4.08, 6.05, 42.75], [-5.3, 7.62, 42.22], [-5.39, 1.03, 41.88], [-5.39, 4.71, 41.88], [-3.23, 9.37, 41.0], [-3.23, 5.88, 41.0], [-3.32, 2.87, 40.87], [-1.89, 7.62, 40.16], [-4.39, 4.44, 40.18], [-4.39, 1.3, 40.18], [-5.47, 2.87, 39.51], [-5.47, 5.85, 39.22], [-5.47, 9.4, 39.22], [-3.32, 4.64, 38.51], [-3.32, 1.1, 38.51], [-3.33, 7.62, 38.25], [-2.0, 2.87, 37.57], [-4.4, 9.19, 37.57], [-4.4, 6.06, 37.57], [-5.47, 7.62, 36.89], [-5.48, 1.1, 36.62], [-5.48, 4.64, 36.62], [-3.32, 9.39, 35.91], [-3.32, 5.85, 35.91], [-3.33, 2.87, 35.65], [-2.0, 7.62, 34.97], [-4.4, 4.43, 34.97], [-4.4, 1.31, 34.97], [-5.47, 2.87, 34.29], [-5.48, 5.85, 34.03], [-5.48, 9.39, 34.03], [-3.32, 4.64, 33.32], [-3.32, 1.1, 33.32], [-3.33, 7.62, 33.06], [-2.0, 2.87, 32.37], [-4.4, 9.19, 32.37], [-4.4, 6.06, 32.37], [-5.47, 7.62, 31.69], [-5.48, 1.11, 31.46], [-5.46, 4.6, 31.45], [-3.38, 9.39, 30.66], [-3.37, 5.85, 30.67], [-3.35, 2.79, 30.35], [-2.08, 7.74, 29.6], [-4.43, 4.38, 29.76], [-4.52, 1.27, 29.73], [-5.56, 2.83, 29.11], [-5.61, 5.65, 28.81], [-5.73, 9.39, 28.96], [-3.46, 4.52, 28.03], [-3.68, 0.99, 27.88], [-3.73, 7.63, 27.96], [-2.02, 2.62, 27.26], [-4.93, 9.02, 27.2], [-4.57, 5.98, 27.13], [-5.96, 7.35, 26.78], [-6.1, 0.89, 26.29], [-3.26, 6.15, 25.74], [-8.11, 4.69, 43.75], [-8.11, 1.05, 43.76], [-7.95, 7.62, 43.52], [-6.97, 2.87, 42.87], [-8.89, 9.19, 42.75], [-8.89, 6.05, 42.75], [-0.49, 7.62, 42.22], [-0.59, 1.03, 41.88], [-0.59, 4.71, 41.88], [-8.04, 9.37, 41.0], [-8.04, 5.88, 41.0], [-8.13, 2.87, 40.87], [-6.7, 7.62, 40.16], [-9.2, 4.44, 40.18], [-9.2, 1.3, 40.18], [-0.66, 2.87, 39.51], [-0.66, 5.85, 39.22], [-0.67, 9.4, 39.22], [-8.13, 4.64, 38.51], [-8.13, 1.1, 38.51], [-8.14, 7.62, 38.25], [-6.8, 2.87, 37.57], [-9.21, 9.19, 37.57], [-9.21, 6.06, 37.57], [-0.66, 7.62, 36.89], [-0.67, 1.1, 36.62], [-0.67, 4.64, 36.62], [-8.13, 9.39, 35.91], [-8.13, 5.85, 35.91], [-8.14, 2.87, 35.65], [-6.8, 7.62, 34.97], [-9.21, 4.43, 34.97], [-9.21, 1.31, 34.97], [-0.66, 2.87, 34.29], [-0.67, 5.85, 34.03], [-0.67, 9.39, 34.03], [-8.13, 4.64, 33.32], [-8.13, 1.1, 33.32], [-8.14, 7.62, 33.06], [-6.8, 2.87, 32.37], [-9.21, 9.19, 32.37], [-9.21, 6.06, 32.37], [-0.66, 7.62, 31.69], [-0.65, 1.16, 31.51], [-0.68, 4.62, 31.49], [-8.16, 9.41, 30.72], [-8.18, 5.85, 30.7], [-8.15, 2.94, 30.47], [-6.78, 7.52, 29.83], [-9.29, 4.44, 29.81], [-9.21, 1.37, 29.85], [-0.69, 2.91, 29.12], [-0.88, 5.78, 28.94], [-0.81, 0.2, 28.89], [-8.33, 4.74, 28.08], [-8.17, 1.19, 28.18], [-8.24, 7.78, 28.12], [-6.96, 2.94, 27.18], [-9.28, 9.31, 27.27], [-9.37, 6.34, 27.45], [-0.97, 7.83, 27.22], [-0.47, 1.14, 26.11], [-9.22, 6.07, 25.63]], "largest_force_eV_per_A": 0.061}, "notes_on_the_results": {"warnings": ["The joined cell has rearranged, moving an atom of O in SnO₂ by 1.2 Å and an atom of O in CaSb₂O₆ by 2.7 Å, and another search could end elsewhere.", "The crystals have begun to react or mix, and the values include that. These atoms have lost at least half of their shortest bonds to their own crystal, and are bonded to the other: 1 O of SnO₂ (from Sn to Sb)."]}, "run_times": ["structure search with the learned potential PET-MAD and D3 (270 atoms): 714 s on 16 vCPUs (Intel Xeon).", "r²SCAN+rVV10 potentials and edges of a bulk crystal in our DFT code, 2 runs (6 to 9 atoms): 4 to 6 s each on 16 vCPUs (AMD EPYC, Intel Xeon).", "HSE06 band edges of a bulk crystal in our DFT code, 2 runs (6 to 9 atoms): 5 to 10 s each on 16 vCPUs (AMD EPYC).", "r²SCAN+rVV10 relaxation of a slab in our DFT code, 3 runs (126 to 270 atoms): 95 to 1,041 s each on 16 vCPUs (AMD EPYC, Intel Xeon).", "r²SCAN+rVV10 single point of a slab in our DFT code, 3 runs (126 to 270 atoms): 61 to 283 s each on 16 vCPUs (AMD EPYC)."]}